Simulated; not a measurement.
{"formula": "Zr2WAl3", "space_group": "R-3m", "property": "Bader charges", "method": {"name": "r²SCAN, with Bader's analysis of the density", "program": "our DFT code", "known_error": "In our tests on over 100 crystals, our DFT code's and VASP's mean charges of an element differed by 0.01 e in the median, and by about 0.3 e at most, in perchlorates, where our DFT code's match a calculation with all the electrons."}, "notes": ["A Bader charge is not an oxidation state: in a salt it's usually smaller, and in an alloy it also counts how the atoms share the space.", "Our own script averages the atoms' charges, and gives any maximum of the density on a bond between two like atoms of a non-metal or metalloid to those atoms.", "Electrons between the atoms, as in an electride, count as an atom's unless the density has a maximum there.", "The values leave out spin–orbit coupling."], "values": {"mean_charges_e": {"Zr": 1.24, "W": -3.95, "Al": 0.49}, "mean_basin_volumes_Å3": {"Zr": 16.2, "W": 35.2, "Al": 13.2}}, "structure": {"cell": {"a": 5.317, "c": 13.144}, "sites": [["Zr", "6c", 0, 0, 0.3714], ["W", "3a", 0, 0, 0], ["Al", "9d", 0.5, 0, 0.5]], "relaxed_in": "r²SCAN", "starting_structure": "a guess, made by putting other elements into a known structure and scaling its cell"}, "ground_state": {"method": "r²SCAN", "program": "our DFT code", "energy_above_hull_meV_per_atom": 61, "magnetic_order": "none"}, "run_times": {"this_property": ["Our DFT code, r²SCAN single point with Bader charges (6 atoms, 1,024 k-points): 23 s on 4 vCPUs (AMD EPYC)."]}}